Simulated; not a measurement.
{"material": "Im-3m Fe(110) on I-42m Zr₃GeO₈(103)", "family": "metals on semiconductors and insulators", "design": {"substrate": "Zr3GeO8", "film": "Fe", "fit": 1}, "method": "One abrupt interface between two stoichiometric slabs in vacuum, at 0 K, with the film strained to the substrate. Indices are on the axes of each space group's standard setting. Each crystal was relaxed beforehand in r²SCAN+rVV10 in VASP. The learned potential PET-MAD ranked its faces and endings, and with D3 chose the arrangement, and but for magnetic metals and some other magnets set the film's thinning and inner displacements and each slab's far face, which DFT holds as they are. r²SCAN+rVV10 in our DFT code (PAW, 480 eV, dipole correction) relaxed up to 6 Å on each side of the interface, and the same atoms of each slab alone, for up to three pairs of endings. The values are those of the pair with the highest work of separation less the cost of its two cuts, which is the potential's less what the bare slabs gain in DFT. Band edges are those of the unstrained bulk crystals in HSE06, plus any spin–orbit shift from r²SCAN in VASP, lined up by the atoms' potentials in each slab's middle, and followed to the interface along any field there.", "check_against_measurements": {"summary": "The barriers were compared with published measurements on 249 pairs, whatever face was measured and with a pair's two barriers related by its measured gap, and were 0.45 eV off for electrons and 0.53 for holes (root mean square), with the largest misses on wide gaps. Their differences between two substrates under one metal beat predicting none, though for electrons only narrowly without the gaps of over 5 eV, but those between two metals on one substrate didn't: they were 0.44 eV off against 0.38, though 70% of those measured at 0.2 eV or more had the right sign. The works were compared with those of 62 pairs, mostly from liquid drops on ceramics or glass and then raised by 28% (the median by which the solid metals' calculated surface energies exceed their liquids' measured surface tensions), and were 0.76 J/m² too high on average, most of all on nitrides, SiC and diamond, and their differences were worse than predicting none (1.04 against 0.54 J/m²). The dipole is unchecked. Where two metals' barriers were calculated to differ by 0.65 eV or more, the measured difference was typically a third of that, so a ranking of metals is the calculation's, and may not hold in real contacts. The 25 electron barriers that were calculated at 0.6 eV or less, with 1.5 eV or more for holes, were 0.5 eV too low on average. About a fifth of the library was added after this comparison: most of its magnets, ordered alloys and semimetals, every crystal of over 24 atoms, and those with Pr, Nd or a noble gas. Eleven electron barriers with those metals, seven of them Cr's, were then 0.77 eV off, or 0.43 without Cr on BN, which was 2.2 eV too low. Three more were stopped unfinished.", "properties": {"electron barrier": {"bar": "missed, with an error in a change of substrate of 0.63 eV, against a bar of 0.40 and 1.31 for predicting no change", "least_change_taken_as_resolved": "0.65 eV"}, "hole barrier": {"bar": "missed, with an error in a change of substrate of 0.80 eV, against a bar of 0.40 and 1.71 for predicting no change", "least_change_taken_as_resolved": "0.8 eV"}}, "failed": {"a barrier's change between two metals on one substrate": "an error of 0.44 eV, against a bar of 0.40 and 0.38 for predicting no change", "work of separation": "an error in a change of 1.04 J/m², against a bar of 0.45 and 0.54 for predicting no change"}}, "known_limit": "Against measurements of liquid metals on crystals with a gap, this method's works of separation did worse than predicting no change. They are those of ideal, clean faces, and can be many times the measured ones, above all on diamond, SiC and nitrides. Our DFT code often warns that a k-mesh, which is shifted off Γ, lacks the crystal's symmetry. For 107 bulk crystals with that warning, the HSE06 gaps were within 0.1 eV of VASP's. Its effect on the slabs is untested.", "warnings": ["Nothing tests how far the two crystals would react in time, or whether this interface could be grown. Other faces, endings or oxygen contents can give very different values."], "caution": "Some of these results are doubtful; see the notes after them.", "substrate": {"formula": "Zr3GeO8", "space_group": "I-42m", "lattice_lengths_A": [5.009, 5.009, 10.454], "face": "(103)", "cells_in_the_ending": 1, "outer_planes_before_relaxing": "GeO, O at 0.3 Å, ZrO₂ at 0.8 Å, ZrO₂ at 1.6 Å", "on_the_relaxed_bare_face": "each element's outermost atom lies at a depth of 0.0 Å for O, 0.7 Å for Ge and 1.1 Å for Zr", "hse06_gap_eV": 5.72, "r2scan_rvv10_gap_without_spin_orbit_coupling_eV": 4.58, "spin_orbit_coupling_included": true, "bare_ionisation_energy_eV": 8.79, "bare_electron_affinity_eV": 3.08}, "film": {"formula": "Fe", "space_group": "Im-3m", "lattice_lengths_A": [2.855, 2.855, 2.855], "face": "(110)", "cells_in_the_ending": 1, "outer_planes_before_relaxing": "Fe, Fe at 2.0 Å", "note": "The lattice lengths are the unstrained crystal's, and the bare levels the strained film's.", "bare_work_function_eV": 5.05}, "fit": "8 cells of Fe(110) on 1 of Zr₃GeO₈(103), with [1-11] along [010], in 45.8 Å² and 132 atoms; the film is strained by +4.6% and −4.9% in the plane and +0.2% along its normal", "values": {"electron_barrier_eV": 1.5, "hole_barrier_eV": 4.21, "work_of_separation_J_per_m2": 2.3, "shortest_distance_across_A": 1.94, "interface_dipole_eV": 0.48}, "standard_errors": {}, "definitions": {"electron_barrier_eV": "The substrate's conduction edge less the Fermi level.", "hole_barrier_eV": "The Fermi level less the substrate's valence edge.", "work_of_separation_J_per_m2": "The energy to part the interface into two relaxed slabs, with the film still strained.", "shortest_distance_across_A": "The shortest distance between an atom of the substrate and one of the film.", "interface_dipole_eV": "How far joining raises the film's levels against the substrate's, from where a common vacuum level puts them."}, "search": ["the learned potential PET-MAD, with D3's dispersion, relaxed 32 placings of 2 pairs of endings, and has a work of separation of 3.20 J/m² for this one", "Zr₃GeO₈ ends, before relaxing and in one cell of its face, in GeO, O at 0.3 Å, ZrO₂ at 0.8 Å, ZrO₂ at 1.6 Å", "the potential has no spin, and was given Cr in place of Fe", "in the search, ferromagnetic Fe kept its bulk's structure throughout"], "other_endings": ["in the same DFT with Zr₃GeO₈ ending in ZrO₂, ZrO₂ at 0.9 Å, ZrO₂ at 1.8 Å, GeO at 2.3 Å, which ranks 0.75 J/m² behind: electron barrier 1.13 eV, hole barrier 4.59 eV, dipole +1.97 eV and work of separation 1.55 J/m², with a bare ionisation energy of 7.67 eV for Zr₃GeO₈ and Fe–O nearest across (its joined cell's furthest atom, of O, moved 1.25 Å; less sure, for a rearranged joined cell and the start of a reaction or of mixing)"], "bonding": "shortest distance across 1.94 Å (Fe–O, the film's atom first); contacts within 1.17 times their covalent radii and 0.7 Å of both atoms' shortest: Fe–O 19.6 per nm² at 1.94–2.32 Å, Fe–Ge 6.5 per nm² at 2.33–2.64 Å, Fe–Zr 2.2 per nm² at 2.64 Å", "structure": {"cell_A": [[5.009, 0.0, 0.0], [-2.504, 9.153, 0.0], [0.0, 0.0, 44.8]], "symbols": "O O Zr O Zr O Zr O O O Ge O O O Zr O Zr O Zr O O O Ge O O O Zr O Zr O Zr O O O Ge O O O Zr O Zr O Zr O O O Ge O O O Zr O Zr O Zr O O O Ge O O O Zr O Zr O Zr O O O Ge O O O Zr O Zr O Zr O O O Ge O Fe Fe Fe Fe Fe Fe Fe Fe Fe Fe Fe Fe Fe Fe Fe Fe Fe Fe Fe Fe Fe Fe Fe Fe Fe Fe Fe Fe Fe Fe Fe Fe Fe Fe Fe Fe Fe Fe Fe Fe Fe Fe Fe Fe Fe Fe Fe Fe", "substrate_atoms": 84, "positions_from_the_learned_potential_A": [[3.9, 3.36, 6.71], [3.21, 0.07, 6.73], [2.64, 1.9, 7.28], [-1.34, 6.22, 7.76], [-0.11, 7.8, 7.96], [1.05, 0.42, 7.88], [-0.22, 4.39, 8.2], [1.07, 6.04, 8.32], [1.4, 3.06, 8.46], [3.75, 1.91, 8.99], [-0.02, 0.64, 9.24], [1.38, 8.4, 9.39], [-1.09, 7.79, 9.8], [3.51, 4.46, 9.75], [2.48, 6.26, 9.77], [0.95, 1.23, 10.57], [2.43, 2.82, 10.61], [1.13, 4.55, 10.67], [0.06, 8.34, 11.4], [3.43, 1.03, 11.44], [1.57, 7.02, 11.53], [-1.03, 6.24, 11.88], [0.01, 4.84, 12.03], [3.94, 3.43, 12.19], [1.52, 2.65, 12.53], [-1.52, 8.66, 12.66], [0.0, 1.3, 12.75], [1.07, 5.19, 13.41], [2.5, 6.9, 13.46], [1.07, 8.61, 13.51], [2.5, 3.35, 14.18], [3.49, 5.14, 14.26], [4.02, 2.0, 14.4], [1.44, 1.22, 14.73], [-0.0, 8.96, 14.89], [-1.07, 7.54, 15.05], [1.52, 6.76, 15.39], [0.99, 3.62, 15.52], [-0.0, 5.41, 15.61], [3.57, 0.15, 16.27], [0.0, 1.86, 16.32], [3.57, 3.57, 16.37], [2.5, 7.46, 17.04], [0.99, 0.1, 17.12], [-0.99, 6.11, 17.26], [1.44, 5.33, 17.59], [2.5, 3.91, 17.75], [1.44, 2.5, 17.91], [4.02, 1.72, 18.25], [0.99, 7.73, 18.38], [2.5, 0.37, 18.47], [3.57, 4.26, 19.13], [0.0, 5.97, 19.18], [-1.44, 7.68, 19.23], [0.0, 2.42, 19.9], [0.99, 4.21, 19.98], [1.52, 1.07, 20.12], [3.94, 0.29, 20.45], [2.5, 8.03, 20.61], [1.44, 6.61, 20.77], [-0.92, 5.75, 21.18], [3.54, 2.69, 21.37], [2.52, 4.46, 21.23], [-1.34, 8.25, 21.95], [2.47, 0.91, 22.0], [1.06, 2.67, 22.07], [0.09, 6.6, 22.74], [1.06, 8.44, 22.88], [1.67, 5.22, 22.9], [-0.88, 4.52, 23.59], [0.06, 3.01, 23.48], [3.91, 1.72, 23.92], [1.43, 0.78, 23.83], [-1.26, 7.07, 24.44], [2.4, 8.74, 24.4], [1.28, 3.34, 24.75], [2.53, 5.04, 24.84], [1.2, 6.65, 24.73], [2.32, 1.64, 25.55], [3.32, 3.43, 26.49], [0.75, 8.91, 25.74], [0.57, 0.77, 26.24], [-0.01, 7.24, 25.98], [2.65, 5.86, 26.75], [2.47, 7.8, 38.09], [1.53, 6.66, 36.07], [2.47, 7.8, 34.04], [1.53, 6.66, 32.02], [2.47, 7.8, 30.0], [1.53, 6.66, 27.98], [-0.03, 7.8, 38.09], [-0.97, 6.66, 36.07], [-0.03, 7.8, 34.04], [-0.97, 6.66, 32.02], [-0.03, 7.8, 30.0], [-0.97, 6.66, 27.98], [4.35, 0.94, 38.09], [0.91, 8.95, 36.07], [4.35, 0.94, 34.04], [0.91, 8.95, 32.02], [4.35, 0.94, 30.0], [0.91, 8.95, 27.98], [1.85, 0.94, 38.09], [-1.6, 8.95, 36.07], [1.85, 0.94, 34.04], [-1.6, 8.95, 32.02], [1.85, 0.94, 30.0], [-1.6, 8.95, 27.98], [3.73, 3.23, 38.09], [2.79, 2.08, 36.07], [3.73, 3.23, 34.04], [2.79, 2.08, 32.02], [3.73, 3.23, 30.0], [2.79, 2.08, 27.98], [1.22, 3.23, 38.09], [0.28, 2.08, 36.07], [1.22, 3.23, 34.04], [0.28, 2.08, 32.02], [1.22, 3.23, 30.0], [0.28, 2.08, 27.98], [3.1, 5.52, 38.09], [2.16, 4.37, 36.07], [3.1, 5.52, 34.04], [2.16, 4.37, 32.02], [3.1, 5.52, 30.0], [2.16, 4.37, 27.98], [0.6, 5.52, 38.09], [-0.34, 4.37, 36.07], [0.6, 5.52, 34.04], [-0.34, 4.37, 32.02], [0.6, 5.52, 30.0], [-0.34, 4.37, 27.98]], "relaxed_positions_A": [[3.9, 3.36, 6.71], [3.21, 0.07, 6.73], [2.64, 1.9, 7.28], [-1.34, 6.22, 7.76], [-0.11, 7.8, 7.96], [1.05, 0.42, 7.88], [-0.22, 4.39, 8.2], [1.07, 6.04, 8.32], [1.4, 3.06, 8.46], [3.75, 1.91, 8.99], [-0.02, 0.64, 9.24], [1.38, 8.4, 9.39], [-1.09, 7.79, 9.8], [3.51, 4.46, 9.75], [2.48, 6.26, 9.77], [0.95, 1.23, 10.57], [2.43, 2.82, 10.61], [1.13, 4.55, 10.67], [0.06, 8.34, 11.4], [3.43, 1.03, 11.44], [1.57, 7.02, 11.53], [-1.03, 6.24, 11.88], [0.01, 4.84, 12.03], [3.94, 3.43, 12.19], [1.52, 2.65, 12.53], [-1.52, 8.66, 12.66], [0.0, 1.3, 12.75], [1.07, 5.19, 13.41], [2.5, 6.9, 13.46], [1.07, 8.61, 13.51], [2.5, 3.35, 14.18], [3.49, 5.14, 14.26], [4.02, 2.0, 14.4], [1.44, 1.22, 14.73], [0.0, 8.96, 14.89], [-1.07, 7.54, 15.05], [1.52, 6.76, 15.39], [0.99, 3.62, 15.52], [0.0, 5.41, 15.61], [3.57, 0.15, 16.27], [0.0, 1.86, 16.32], [3.57, 3.57, 16.37], [2.5, 7.46, 17.04], [0.99, 0.1, 17.12], [-0.99, 6.11, 17.26], [1.44, 5.33, 17.59], [2.5, 3.91, 17.75], [1.44, 2.5, 17.91], [4.02, 1.72, 18.25], [0.99, 7.73, 18.38], [2.5, 0.37, 18.47], [3.57, 4.26, 19.13], [0.0, 5.97, 19.18], [-1.44, 7.68, 19.23], [0.0, 2.42, 19.9], [0.99, 4.21, 19.98], [1.52, 1.07, 20.12], [3.94, 0.29, 20.45], [2.5, 8.03, 20.61], [1.44, 6.61, 20.77], [-0.94, 5.75, 21.14], [3.5, 2.68, 21.31], [2.5, 4.48, 21.29], [-1.3, 8.25, 21.89], [2.46, 0.91, 22.05], [1.01, 2.66, 22.08], [0.01, 6.62, 22.78], [1.06, 8.42, 22.88], [1.58, 5.23, 22.9], [-0.98, 4.48, 23.5], [0.0, 2.99, 23.49], [3.83, 1.71, 23.87], [1.36, 0.79, 23.83], [-1.44, 7.01, 24.37], [2.34, 8.74, 24.46], [1.2, 3.35, 24.77], [2.46, 5.06, 24.84], [1.01, 6.6, 24.77], [2.26, 1.66, 25.59], [3.34, 3.28, 26.41], [0.63, 8.92, 25.71], [0.48, 0.73, 26.2], [-0.1, 7.22, 26.1], [2.36, 5.69, 26.74], [2.31, 7.66, 38.06], [1.37, 6.51, 36.03], [2.31, 7.66, 34.01], [1.35, 6.51, 32.0], [2.3, 7.68, 29.98], [1.19, 6.5, 28.07], [-0.2, 7.66, 38.06], [-1.14, 6.51, 36.03], [-0.2, 7.66, 34.01], [-1.15, 6.52, 31.99], [-0.2, 7.66, 29.97], [-1.28, 6.49, 27.96], [4.18, 0.79, 38.06], [0.74, 8.8, 36.03], [4.18, 0.79, 34.01], [0.75, 8.8, 32.0], [4.22, 0.81, 29.98], [0.79, 8.88, 27.95], [1.68, 0.79, 38.06], [-1.76, 8.8, 36.03], [1.68, 0.79, 34.01], [-1.75, 8.8, 31.99], [1.7, 0.79, 30.01], [-1.69, 8.84, 27.93], [3.56, 3.08, 38.06], [2.62, 1.94, 36.03], [3.56, 3.08, 34.01], [2.63, 1.93, 32.02], [3.57, 3.11, 30.05], [2.69, 2.03, 28.17], [1.05, 3.08, 38.06], [0.12, 1.94, 36.03], [1.05, 3.08, 34.01], [0.12, 1.94, 32.01], [1.04, 3.08, 30.0], [0.21, 1.95, 27.88], [2.93, 5.37, 38.06], [1.99, 4.22, 36.03], [2.93, 5.37, 34.01], [1.99, 4.22, 32.01], [2.88, 5.37, 30.01], [1.88, 4.19, 27.96], [0.43, 5.37, 38.06], [-0.51, 4.22, 36.03], [0.43, 5.37, 34.01], [-0.52, 4.23, 32.03], [0.36, 5.34, 30.02], [-0.57, 4.19, 27.92]], "largest_force_eV_per_A": 0.068}, "notes_on_the_results": {"warnings": ["The joined cell has rearranged, moving an atom of O in Zr₃GeO₈ by 1.7 Å, and another search could end elsewhere.", "The crystals have begun to react or mix, and the values include that. These atoms have lost at least half of their shortest bonds to their own crystal, and are bonded to the other: 2 O of Zr₃GeO₈ (from Ge to Fe)."]}, "run_times": ["structure search with the learned potential PET-MAD and D3 (132 atoms): 412 s on 16 vCPUs (AMD EPYC).", "r²SCAN+rVV10 potentials and edges of a bulk crystal in our DFT code (12 atoms): 9 s on 16 vCPUs (Intel Xeon).", "HSE06 band edges of a bulk crystal in our DFT code (12 atoms): 13 s on 16 vCPUs (AMD EPYC).", "r²SCAN+rVV10 relaxation of a slab in our DFT code, 5 runs (48 to 132 atoms): 78 to 2,923 s each on 16 vCPUs (AMD EPYC, Intel Xeon).", "r²SCAN+rVV10 single point of a slab in our DFT code, 2 runs (132 atoms): 427 to 617 s each on 60 vCPUs (Intel Xeon).", "r²SCAN+rVV10 single point of a slab in our DFT code, 3 runs (48 to 84 atoms): 106 to 147 s each on 16 vCPUs (AMD EPYC)."]}